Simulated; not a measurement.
{"formula": "Y2Mo3O12", "space_group": "C2/c", "property": "orbital make-up of the electronic states", "method": {"name": "r²SCAN, with Löwdin's projections of the states", "program": "our DFT code", "known_error": "In our tests on 61 crystals, our DFT code and VASP agreed within 0.05 eV on a centre and 1 point on a share nine times in ten, but another choice of orbitals often changes a share by 10 to 60% of itself, and typically moves a centre by 0.1 eV, or by 0.3 for an early metal's d and 0.7 for a metal's p."}, "notes": ["Our DFT code projects the states on free atoms' orbitals, made orthogonal by Löwdin's method, and our own script averages over energy, so counts and shares are approximate.", "A shell's centre is the mean energy of the middle 80% of its filled states, over all its element's atoms, and its marks are the means around their 10% and 90% points. Its count includes its share of the bonds, so a formally empty shell has one too.", "What a shell has below the lowest energy that is counted, as in the 2s bands of N, O and F, is left out, so its count can be short.", "Energies are from the valence-band top, and states are counted down to −12 eV. A shell may have gaps between its marks, so its centre is a mean and needn't be a level. Weight in a distant band can pull a mark far out, and the centre too.", "The shares of the highest filled and the lowest empty state are means over any states that are degenerate with them. Those within 0.3 eV can differ, since a flatter band nearby can outweigh that state.", "The rest of the states lies in shells that aren't named, such as most elements' outer s, or in no orbital, as between the atoms. Most metals' empty p shells aren't projected on, so their neighbours' counts and shares take in part of that weight.", "The d shell of Y is wide enough to take in part of the neighbours' states, so its weight in the filled states can be too high.", "The remaining notes are on the crystal's structure and ground state.", "In a wide-gap oxide of Ti, V, Nb, Ta, Mo or W, the gap in r²SCAN is typically 0 to 15% below the measured edge of absorption, by our tests."], "structure": {"cell": {"a": 7.497, "b": 11.298, "c": 11.361, "beta": 109.1}, "sites": [["Y", "8f", 0.1667, 0.1229, 0.0907], ["Mo", "4e", 0, 0.8707, 0.25], ["Mo", "8f", 0.1487, 0.3886, 0.5598], ["O", "8f", 0.0523, 0.4622, 0.9144], ["O", "8f", 0.0526, 0.2823, 0.4462], ["O", "8f", 0.1282, 0.2079, 0.8907], ["O", "8f", 0.1368, 0.0454, 0.4569], ["O", "8f", 0.17, 0.04, 0.7199], ["O", "8f", 0.2363, 0.3139, 0.704]], "relaxed_in": "r²SCAN", "starting_structure": "a guess, made by putting other elements into another crystal's structure, and relaxing or resizing it with learned potentials"}, "values": {"filled_shells": {"Y 4d": {"electrons_per_atom": 1.1, "centre_eV": -2.91, "lower_mark_eV": -4.6, "upper_mark_eV": -0.9}, "Mo 4d": {"electrons_per_atom": 3.4, "centre_eV": -3.86, "lower_mark_eV": -4.8, "upper_mark_eV": -2.4}, "O 2p": {"electrons_per_atom": 4.8, "centre_eV": -2.08, "lower_mark_eV": -4.4, "upper_mark_eV": -0.3}}, "shares_within_0.3_eV_of_the_valence_band_top_percent": {"O 2p": 96, "Y 4d": 1, "Mo 4d": 1, "the rest": 2}, "shares_within_0.3_eV_of_the_conduction_band_bottom_percent": {"Mo 4d": 60, "O 2p": 27, "Y 4d": 8, "the rest": 5}, "shares_of_the_highest_filled_state_percent": {"O 2p": 97, "Y 4d": 1, "Mo 4d": 1, "the rest": 2}, "shares_of_the_lowest_empty_state_percent": {"Mo 4d": 61, "O 2p": 23, "Y 4d": 12, "the rest": 4}}, "ground_state": {"method": "r²SCAN", "program": "our DFT code", "energy_above_hull_meV_per_atom": 0, "magnetic_order": "none"}, "run_times": {"this_property": ["Our DFT code, r²SCAN single point with density of states (34 atoms, 48 k-points, 486-point k-mesh for the density of states): 71 s on 16 vCPUs (AMD EPYC)."]}}